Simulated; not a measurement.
{"series": "A film of polar (Pca2₁) Hf₀.₅Zr₀.₅O₂ (001), 8 cation planes thick, at the polar bulk's lattice, between IrAl(110) electrodes, polarised upwards, with one O vacancy", "what_changes": "the defect's depth, from the bottom", "about": "These values are gathered from the members' own records, and the series may have further members that aren't given here. A pair of members is compared in the methods that have both. The methods disagree on it if two put it in opposite orders, each by more than any stated margin, and it's otherwise too close to tell if one is within that margin. Signs are counted likewise. A percentage is null where the mean size is within the margin. Agreement between methods doesn't show that they're right.", "quantities": [{"quantity": "the energy to make the defect, in eV, against half of O₂", "methods_and_checks": ["Each is a shorted, periodic stack at 0 K, relaxed in r²SCAN+rVV10 in VASP from one domain, with interfaces that the learned potential PET-MAD proposed. The other methods are single points on that structure. The electrodes are strained onto the film, by amounts and in cells that can differ between members. An alloy is one ordered arrangement. A stack with an electrode of pure Fe, Co or Ni has collinear spin, and any other has no spin, even if it's magnetic. A defect can trade electrons with the electrodes, and a charged one is then a sheet of charge, which can cost more than a dilute one would. These energies have no measured values to be checked against. Faces of nearly the same energy can have very different barriers, and the search can miss a lower one. Between HfO₂, Hf₀.₅Zr₀.₅O₂ and ZrO₂ on one electrode, beyond the usual shift between those films, 30% of the barriers differed by over 0.25 eV (14% of their mean), and the worst by 2.5 eV, which can reverse the change on switching. So such a difference may come from the face that was found, and not from the film or electrode."], "members": [{"member": "in the outermost layer at the bottom face", "note": "There is one in 79 Å², and the emptied site is -1.3 Å above the bottom cation plane.", "r²SCAN+rVV10": 3.46, "PBEsol": 3.12, "LDA": 3.58, "RPBE": 2.64}, {"member": "in the outermost layer at the top face", "note": "There is one in 79 Å², and the emptied site is 18.1 Å above the bottom cation plane.", "r²SCAN+rVV10": 3.92, "PBEsol": 3.65, "LDA": 4.12, "RPBE": 3.15}], "agreement": {"margin": 0.05, "all methods": {"on_each_member's_sign": {"agree": 2, "disagree": 0}, "on_each_pair's_order": {"agree": 1, "disagree": 0}}, "PBEsol against r²SCAN+rVV10": {"on_each_member's_sign": {"agree": 2, "disagree": 0}, "on_each_pair's_order": {"agree": 1, "disagree": 0}, "mean_difference": -0.305, "mean_absolute_difference_as_percent_of_the_mean_size": 8.3, "mean_absolute_difference_in_changes_between_members_as_percent_of_their_mean_size": 15.2}, "LDA against r²SCAN+rVV10": {"on_each_member's_sign": {"agree": 2, "disagree": 0}, "on_each_pair's_order": {"agree": 1, "disagree": 0}, "mean_difference": 0.16, "mean_absolute_difference_as_percent_of_the_mean_size": 4.3, "mean_absolute_difference_in_changes_between_members_as_percent_of_their_mean_size": 17.4}, "RPBE against r²SCAN+rVV10": {"on_each_member's_sign": {"agree": 2, "disagree": 0}, "on_each_pair's_order": {"agree": 1, "disagree": 0}, "mean_difference": -0.795, "mean_absolute_difference_as_percent_of_the_mean_size": 21.5, "mean_absolute_difference_in_changes_between_members_as_percent_of_their_mean_size": 10.9}}}]}